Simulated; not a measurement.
{"formula": "Pt2GaGe", "space_group": "P2_1/m", "property": "Bader charges", "method": {"name": "r²SCAN, with Bader's analysis of the density", "program": "our DFT code", "known_error": "In our tests on over 100 crystals, our DFT code's and VASP's mean charges of an element differed by 0.01 e in the median, and by about 0.3 e at most, in perchlorates, where our DFT code's match a calculation with all the electrons."}, "notes": ["A Bader charge is not an oxidation state: in a salt it's usually smaller, and in an alloy it also counts how the atoms share the space.", "Our own script averages the atoms' charges, and gives any maximum of the density on a bond between two like atoms of a non-metal or metalloid to those atoms.", "Electrons between the atoms, as in an electride, count as an atom's unless the density has a maximum there.", "The values leave out spin–orbit coupling."], "values": {"mean_charges_e": {"Pt": -0.73, "Ga": 0.79, "Ge": 0.67}, "mean_basin_volumes_Å3": {"Pt": 19.7, "Ga": 12.0, "Ge": 13.3}}, "structure": {"cell": {"a": 5.565, "b": 3.694, "c": 6.302, "beta": 90.49}, "sites": [["Pt", "2e", 0.0031, 0.25, 0.198], ["Pt", "2e", 0.5027, 0.25, 0.2977], ["Ga", "2e", 0.1851, 0.25, 0.5807], ["Ge", "2e", 0.6905, 0.25, 0.915]], "relaxed_in": "r²SCAN", "starting_structure": "a guess, made by putting other elements into another crystal's structure, and relaxing or resizing it with learned potentials"}, "ground_state": {"method": "r²SCAN", "program": "our DFT code", "energy_above_hull_meV_per_atom": 0, "magnetic_order": "none"}, "run_times": {"this_property": ["Our DFT code, r²SCAN single point with Bader charges (8 atoms, 700 k-points): 15 s on 16 vCPUs (AMD EPYC)."]}}